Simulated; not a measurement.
{"property": "energy of slip along a plane", "host": "GaAs", "host_structure": "zinc-blende", "slip": "slip by 1/6[1 1 -2] on (1 1 1), in the glide set", "condition": "10×10²⁰ free electrons per cm³", "series": ["The slip by 1/6[1 1 -2] on (1 1 1), in the glide set in zinc-blende GaAs, by free carriers"], "definition": "It's the generalised stacking-fault energy: the excess over the perfect crystal, for each unit of area, as the crystal above a plane slips on that below. Its highest value is the unstable fault energy, and isn't a dislocation's Peierls barrier. On the straight path the atoms and the cell relax only along the normal. No atom relaxes along the vector, and the plane keeps its smallest cell, so a lower route may exist. The carriers have a uniform background of opposite charge in place of dopants, in the neutral crystal's lattice. The smearing weakens their binding, and a deep level can draw only on the carriers of this short cell.", "method": "r²SCAN, with plane waves and PAW, in a leaning periodic cell of 14 atoms with no vacuum, and one slip plane in its 23 Å. The learned potential PET-MAD mapped 99 shifts, up to 0.8 Å to either side of the straight path, in the unstrained neutral crystal. It found no route over 4% lower, and r²SCAN's top fell by under 2% when it was shaken and freed sideways. The plane waves faded out smoothly about a cutoff of 390 eV, with Gaussian smearing of 0.1 eV, and energies are taken to zero width. It was relaxed on 9×9×1 (generalised) k-points, and its energy is on 20×20×2 (generalised). The DFT code's search for lower electronic states ran on each final structure, and included magnetic ones. HSE06, PBEsol and LDA repeated the highest points and the end as single points on r²SCAN's structures, at 300, 300 and 300 eV. The structures were scaled by 0.999 for PBEsol and 0.989 for LDA, which brings the pure host to that functional's own volume. HSE06 took the coarser mesh, and its energies add r²SCAN's change from that to the finer one. There is no spin–orbit coupling, and no vibration or temperature. Neighbours are listed out to 2.99 Å, or to 1.22 times the nearest one's distance if that is more.", "known_errors": "The energy of slip hasn't been checked against measurements. Cells half as long again moved six curves' tops by 0.3% on average. A search on a wider grid, with about four times the points, found no lower unbroken path for any of 20 curves drawn at random. The effect of strain or of carriers hasn't been checked against measurements.", "geometry_r2SCAN": {"vector_in_the_printed_cells_ang": [2.004, 1.157, 0.0], "its_length_ang": 2.314, "gap_between_the_atomic_planes_ang": 0.818}, "straight_path": {"highest_energy_mJ_per_m2": {"r2SCAN": 1300, "HSE06": 1312, "PBEsol": 1279, "LDA": 1342}, "agreement": "The methods agree on the sign. They span 63, or 5% of their mean size.", "its_share_of_the_vector": 0.5, "steepest_slope_r2SCAN_GPa": 18.29, "curve_r2SCAN": {"share_of_the_vector": [0.1, 0.2, 0.3, 0.4, 0.5, 0.6, 0.7, 0.8, 0.9, 1.0], "energy_mJ_per_m2": [210, 617, 986, 1220, 1300, 1232, 1010, 650, 251, 46.4], "restoring_stress_GPa": [15.57, 17.99, 13.4, 6.78, 0.26, -6.29, -12.95, -17.68, -15.32, 0.0], "expansion_along_the_normal_ang": [0.02, 0.1, 0.17, 0.22, 0.23, 0.21, 0.16, 0.08, 0.02, -0.02], "shortest_distance_across_the_plane_ang": ["As–Ga 2.37", "As–Ga 2.33", "As–Ga 2.31", "As–Ga 2.31", "As–Ga 2.31", "As–Ga 2.31", "As–Ga 2.31", "As–Ga 2.33", "As–Ga 2.37", "As–Ga 2.45"]}, "at_the_highest_point_r2SCAN": {"on_the_coarser_mesh_mJ_per_m2": 1273, "nearest_inequivalent_atoms": [{"element": "As", "height_ang": -3.81, "neighbours_ang": "1 Ga at 2.445, 3 Ga at 2.456", "bader_charge_e": -0.77}, {"element": "Ga", "height_ang": -2.98, "neighbours_ang": "1 As at 2.414, 3 As at 2.456", "bader_charge_e": 0.77}, {"element": "As", "height_ang": -0.57, "neighbours_ang": "2 Ga at 2.306, 1 Ga at 2.414", "bader_charge_e": -0.83}, {"element": "Ga", "height_ang": 0.57, "neighbours_ang": "2 As at 2.306, 1 As at 2.422", "bader_charge_e": 0.72}, {"element": "As", "height_ang": 2.99, "neighbours_ang": "1 Ga at 2.422, 3 Ga at 2.452", "bader_charge_e": -0.78}, {"element": "Ga", "height_ang": 3.81, "neighbours_ang": "4 As at 2.452", "bader_charge_e": 0.74}], "cell_ang": [[4.008, 0.0, 0.0], [2.004, 3.471, 0.0], [-1.002, 1.735, 23.137]], "atoms_ang": ["Ga 2.004 1.157 0.351", "As 2.004 1.157 2.799", "Ga 4.008 2.314 3.623", "As 4.008 2.314 6.068", "Ga 2.004 3.471 6.891", "As 2.004 3.471 9.304", "Ga 3.006 1.735 10.446", "As 3.006 1.735 12.868", "Ga 1.002 2.892 13.681", "As 1.002 2.892 16.132", "Ga 3.006 4.049 16.948", "As 3.006 4.049 19.399", "Ga 3.006 1.735 20.218", "As 3.006 1.735 22.668"]}}, "energy_at_the_straight_path's_end_mJ_per_m2": {"r2SCAN": 46.4, "HSE06": 36.6, "PBEsol": 44.0, "LDA": 42.0}, "perfect_crystal_r2SCAN": {"space_group": "F-43m (216)", "unstrained_cell_to_which_the_indices_refer": {"a_ang": 5.668, "b_ang": 5.668, "c_ang": 5.668, "alpha": 90.0, "beta": 90.0, "gamma": 90.0}, "bulk_modulus_at_fixed_shape_and_sites_GPa": 72, "unstrained_gap_eV": 0.96, "atoms": [{"element": "Ga", "neighbours_ang": "4 As at 2.454", "bader_charge_e": 0.74}, {"element": "As", "neighbours_ang": "4 Ga at 2.454", "bader_charge_e": -0.78}]}, "run_times": ["r²SCAN relaxation of the perfect crystal, in the DFT code (2 atoms): 9 s on 8 vCPUs (AMD EPYC).", "a search of paths of slip on the learned potential PET-MAD (8 atoms): 17 s on 16 vCPUs (Intel Xeon).", "r²SCAN single points of the perfect crystal, in the DFT code (14 atoms): 93 s on 8 vCPUs (AMD EPYC).", "r²SCAN relaxations and single points along a slip, in the DFT code, 2 runs (14 atoms): 137 to 780 s each on 16 vCPUs (AMD EPYC).", "HSE06 single points on r²SCAN's structures, in the DFT code (14 atoms): 202 s on 16 vCPUs (AMD EPYC).", "PBEsol search for the perfect crystal's volume, in the DFT code (2 atoms): 3 s on 8 vCPUs (AMD EPYC).", "PBEsol single points on r²SCAN's structures, in the DFT code (14 atoms): 84 s on 16 vCPUs (AMD EPYC).", "LDA search for the perfect crystal's volume, in the DFT code (2 atoms): 4 s on 8 vCPUs (AMD EPYC).", "LDA single points on r²SCAN's structures, in the DFT code (14 atoms): 84 s on 16 vCPUs (AMD EPYC)."]}